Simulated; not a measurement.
{"series": "Competing phases: Ruddlesden–Popper Ca₂MO₄, stress-free", "what_changes": "M", "about": "These values are gathered from the members' own records, and the series may have further members that aren't given here. A pair of members is compared in the methods that have both. The methods disagree on it if two put it in opposite orders, each by more than any stated margin, and it's otherwise too close to tell if one is within that margin. Signs are counted likewise. A percentage is null where the mean size is within the margin. Agreement between methods doesn't show that they're right.", "quantities": [{"quantity": "its energy over the compounds into which it could split, in meV per formula unit", "methods_and_checks": ["DFT in VASP at 0 K, in small ordered cells, from structures that the learned potential PET-MAD proposed. Each functional has its own relaxations, but for HSE06, which is on the r²SCAN+rVV10 structures. For such cells it has no check against measurements."], "members": [{"member": "Hf", "r²SCAN+rVV10": 310.8, "PBEsol": 225.0, "LDA": 291.9, "HSE06": 197.2}, {"member": "Sn", "r²SCAN+rVV10": 168.9, "PBEsol": 75.2, "LDA": 153.0, "HSE06": 50.6}, {"member": "Ti", "r²SCAN+rVV10": 165.8, "PBEsol": 122.6, "LDA": 179.0, "HSE06": 91.2}, {"member": "Zr", "r²SCAN+rVV10": 302.7, "PBEsol": 218.6, "LDA": 286.6, "HSE06": 193.5}], "agreement": {"margin": 1.5, "all methods": {"on_each_member's_sign": {"agree": 4, "disagree": 0}, "on_each_pair's_order": {"agree": 5, "disagree": 1}}, "PBEsol against r²SCAN+rVV10": {"on_each_member's_sign": {"agree": 4, "disagree": 0}, "on_each_pair's_order": {"agree": 5, "disagree": 1}, "mean_difference": -76.7, "mean_absolute_difference_as_percent_of_the_mean_size": 32.4, "mean_absolute_difference_in_changes_between_members_as_percent_of_their_mean_size": 26.9}, "LDA against r²SCAN+rVV10": {"on_each_member's_sign": {"agree": 4, "disagree": 0}, "on_each_pair's_order": {"agree": 5, "disagree": 1}, "mean_difference": -9.43, "mean_absolute_difference_as_percent_of_the_mean_size": 6.8, "mean_absolute_difference_in_changes_between_members_as_percent_of_their_mean_size": 17.0}, "HSE06 against r²SCAN+rVV10": {"on_each_member's_sign": {"agree": 4, "disagree": 0}, "on_each_pair's_order": {"agree": 5, "disagree": 1}, "mean_difference": -104.0, "mean_absolute_difference_as_percent_of_the_mean_size": 43.8, "mean_absolute_difference_in_changes_between_members_as_percent_of_their_mean_size": 23.8}}}]}